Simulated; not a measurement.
{"series": "Adsorption of butyl compounds, BuX, on bare monoclinic WO₃(001)", "what_changes": "the head group X", "about": "These values are gathered from the members' own records, and the series may have further members that aren't given here. A pair of members is compared in the methods that have both. The methods disagree on it if two put it in opposite orders, each by more than any stated margin, and it's otherwise too close to tell if one is within that margin. Signs are counted likewise. A percentage is null where the mean size is within the margin. Agreement between methods doesn't show that they're right.", "quantities": [{"quantity": "adsorption energy, in eV", "methods_and_checks": ["Plane-wave PAW DFT, with one adsorbate in a periodic slab's cell. A learned potential proposed the poses, r²SCAN+rVV10 relaxed the best, and the other functionals took its lowest structure, which they relaxed again on metals and left as it was elsewhere, so another form may be lower in them. Each value is for the lowest structure found in which the adsorbate stays whole, counted from the clean slab and the free adsorbate, and is negative for binding. A member that reacted in every start, or in effect in its lowest structure, is missing. Reactions weren't searched for and no barrier was calculated, so a member with no remark on a lower product may be only metastable too. Members can also differ in their cell, as each one's coverage shows, and unlike surfaces in their slab's thickness and in how fully they're ended."], "members": [{"member": "BuNH2", "note": "0.9 per nm²; N bonded to the surface's W at 2.34 Å, hydrogen-bonded", "r²SCAN+rVV10": -1.88, "rev-vdW-DF2": -1.64, "RPBE-D3": -1.53, "HSE06-D3": -1.73, "ωB97M-V": -1.9}, {"member": "BuOH", "note": "0.9 per nm²; O bonded to the surface's W at 2.25 Å, hydrogen-bonded", "r²SCAN+rVV10": -1.55, "rev-vdW-DF2": -1.33, "RPBE-D3": -1.09, "HSE06-D3": -1.34, "ωB97M-V": -1.53}, {"member": "BuSH", "note": "0.9 per nm²; S bonded to the surface's W at 2.82 Å; its class is unchecked against measurements", "r²SCAN+rVV10": -1.25, "rev-vdW-DF2": -1.07, "RPBE-D3": -1.1, "HSE06-D3": -1.31, "ωB97M-V": -1.23}, {"member": "BuPO3H2", "note": "0.9 per nm²; O bonded to the surface's W at 2.12 Å, hydrogen-bonded; its class is unchecked against measurements", "r²SCAN+rVV10": -2.48, "rev-vdW-DF2": -2.12, "RPBE-D3": -1.83, "HSE06-D3": -2.37, "ωB97M-V": -2.46}], "agreement": {"margin": 0.05, "all methods": {"on_each_member's_sign": {"agree": 4, "disagree": 0}, "on_each_pair's_order": {"agree": 5, "disagree": 0, "too_close_to_tell": 1}}, "rev-vdW-DF2 against r²SCAN+rVV10": {"on_each_member's_sign": {"agree": 4, "disagree": 0}, "on_each_pair's_order": {"agree": 6, "disagree": 0}, "mean_difference": 0.25, "mean_absolute_difference_as_percent_of_the_mean_size": 14.0, "mean_absolute_difference_in_changes_between_members_as_percent_of_their_mean_size": 13.9}, "RPBE-D3 against r²SCAN+rVV10": {"on_each_member's_sign": {"agree": 4, "disagree": 0}, "on_each_pair's_order": {"agree": 5, "disagree": 0, "too_close_to_tell": 1}, "mean_difference": 0.402, "mean_absolute_difference_as_percent_of_the_mean_size": 22.5, "mean_absolute_difference_in_changes_between_members_as_percent_of_their_mean_size": 40.0}, "HSE06-D3 against r²SCAN+rVV10": {"on_each_member's_sign": {"agree": 4, "disagree": 0}, "on_each_pair's_order": {"agree": 5, "disagree": 0, "too_close_to_tell": 1}, "mean_difference": 0.102, "mean_absolute_difference_as_percent_of_the_mean_size": 7.4, "mean_absolute_difference_in_changes_between_members_as_percent_of_their_mean_size": 21.1}, "ωB97M-V against r²SCAN+rVV10": {"on_each_member's_sign": {"agree": 4, "disagree": 0}, "on_each_pair's_order": {"agree": 6, "disagree": 0}, "mean_difference": 0.01, "mean_absolute_difference_as_percent_of_the_mean_size": 1.1, "mean_absolute_difference_in_changes_between_members_as_percent_of_their_mean_size": 3.0}}}]}